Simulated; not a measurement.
{"material": "R-3m PtCoO₂(0001) on I-42d CuBSe₂(110)", "family": "metals on semiconductors and insulators", "design": {"substrate": "CuBSe2", "film": "PtCoO2", "fit": 1}, "method": "One abrupt interface between two stoichiometric slabs in vacuum, at 0 K, with the film strained to the substrate. Indices are on the axes of each space group's standard setting. Each crystal was relaxed beforehand in r²SCAN+rVV10 in VASP. The learned potential PET-MAD ranked its faces and endings, and with D3 chose the arrangement, and but for magnetic metals and some other magnets set the film's thinning and inner displacements and each slab's far face, which DFT holds as they are. r²SCAN+rVV10 in our DFT code (PAW, 480 eV, dipole correction) relaxed up to 6 Å on each side of the interface, and the same atoms of each slab alone, for up to three pairs of endings. The values are those of the pair with the highest work of separation less the cost of its two cuts, which is the potential's less what the bare slabs gain in DFT. Band edges are those of the unstrained bulk crystals in HSE06, plus any spin–orbit shift from r²SCAN in VASP, lined up by the atoms' potentials in each slab's middle, and followed to the interface along any field there.", "check_against_measurements": {"summary": "The barriers were compared with published measurements on 249 pairs, whatever face was measured and with a pair's two barriers related by its measured gap, and were 0.45 eV off for electrons and 0.53 for holes (root mean square), with the largest misses on wide gaps. Their differences between two substrates under one metal beat predicting none, though for electrons only narrowly without the gaps of over 5 eV, but those between two metals on one substrate didn't: they were 0.44 eV off against 0.38, though 70% of those measured at 0.2 eV or more had the right sign. The works were compared with those of 62 pairs, mostly from liquid drops on ceramics or glass and then raised by 28% (the median by which the solid metals' calculated surface energies exceed their liquids' measured surface tensions), and were 0.76 J/m² too high on average, most of all on nitrides, SiC and diamond, and their differences were worse than predicting none (1.04 against 0.54 J/m²). The dipole is unchecked. Where two metals' barriers were calculated to differ by 0.65 eV or more, the measured difference was typically a third of that, so a ranking of metals is the calculation's, and may not hold in real contacts. The 25 electron barriers that were calculated at 0.6 eV or less, with 1.5 eV or more for holes, were 0.5 eV too low on average. About a fifth of the library was added after this comparison: most of its magnets, ordered alloys and semimetals, every crystal of over 24 atoms, and those with Pr, Nd or a noble gas. Eleven electron barriers with those metals, seven of them Cr's, were then 0.77 eV off, or 0.43 without Cr on BN, which was 2.2 eV too low. Three more were stopped unfinished.", "properties": {"electron barrier": {"bar": "missed, with an error in a change of substrate of 0.63 eV, against a bar of 0.40 and 1.31 for predicting no change", "least_change_taken_as_resolved": "0.65 eV"}, "hole barrier": {"bar": "missed, with an error in a change of substrate of 0.80 eV, against a bar of 0.40 and 1.71 for predicting no change", "least_change_taken_as_resolved": "0.8 eV"}}, "failed": {"a barrier's change between two metals on one substrate": "an error of 0.44 eV, against a bar of 0.40 and 0.38 for predicting no change", "work of separation": "an error in a change of 1.04 J/m², against a bar of 0.45 and 0.54 for predicting no change"}}, "known_limit": "Against measurements of liquid metals on crystals with a gap, this method's works of separation did worse than predicting no change. They are those of ideal, clean faces, and can be many times the measured ones, above all on diamond, SiC and nitrides. Our DFT code often warns that a k-mesh, which is shifted off Γ, lacks the crystal's symmetry. For 107 bulk crystals with that warning, the HSE06 gaps were within 0.1 eV of VASP's. Its effect on the slabs is untested.", "warnings": ["Nothing tests how far the two crystals would react in time, or whether this interface could be grown. Other faces, endings or oxygen contents can give very different values."], "caution": "Some of these results are doubtful; see the notes after them.", "substrate": {"formula": "CuBSe2", "space_group": "I-42d", "lattice_lengths_A": [5.273, 5.273, 9.643], "face": "(110)", "cells_in_the_ending": 1, "outer_planes_before_relaxing": "CuBSe, Se at 0.3 Å, CuBSe at 2.0 Å, Se at 2.2 Å", "on_the_relaxed_bare_face": "each element's outermost atom lies at a depth of 0.0 Å for Se, 0.9 Å for Cu and 1.1 Å for B", "hse06_gap_eV": 2.34, "r2scan_rvv10_gap_without_spin_orbit_coupling_eV": 1.66, "spin_orbit_coupling_included": true, "bare_ionisation_energy_eV": 5.45, "bare_electron_affinity_eV": 3.1}, "film": {"formula": "PtCoO2", "space_group": "R-3m", "lattice_lengths_A": [2.815, 2.815, 17.819], "face": "(0001)", "cells_in_the_ending": 1, "outer_planes_before_relaxing": "Pt, O at 2.0 Å, Co at 3.0 Å", "on_the_relaxed_bare_face": "each element's outermost atom lies at a depth of 0.0 Å for Pt, 2.1 Å for O and 3.0 Å for Co", "note": "The lattice lengths are the unstrained crystal's, and the bare levels the strained film's.", "bare_work_function_eV": 5.35}, "fit": "16 cells of PtCoO₂(0001) on 3 of CuBSe₂(110), with [01-10] along [001], in 107.9 Å² and 248 atoms; the film is strained by −0.7% and −1.1% in the plane and +0.5% along its normal", "values": {"electron_barrier_eV": 1.42, "hole_barrier_eV": 0.92, "work_of_separation_J_per_m2": 3.21, "shortest_distance_across_A": 2.01, "interface_dipole_eV": 0.82}, "standard_errors": {}, "definitions": {"electron_barrier_eV": "The substrate's conduction edge less the Fermi level.", "hole_barrier_eV": "The Fermi level less the substrate's valence edge.", "work_of_separation_J_per_m2": "The energy to part the interface into two relaxed slabs, with the film still strained.", "shortest_distance_across_A": "The shortest distance between an atom of the substrate and one of the film.", "interface_dipole_eV": "How far joining raises the film's levels against the substrate's, from where a common vacuum level puts them."}, "search": ["the learned potential PET-MAD, with D3's dispersion, relaxed 32 placings of 2 pairs of endings, and has a work of separation of 3.04 J/m² for this one", "CuBSe₂ ends, before relaxing and in one cell of its face, in CuBSe, Se at 0.3 Å, CuBSe at 2.0 Å, Se at 2.2 Å", "PtCoO₂ ends, before relaxing and in one cell of its face, in Pt, O at 2.0 Å, Co at 3.0 Å"], "other_endings": [], "bonding": "shortest distance across 2.01 Å (Pt–B, the film's atom first); contacts within 1.17 times their covalent radii and 0.7 Å of both atoms' shortest: Pt–B 4.6 per nm² at 2.01–2.15 Å, Pt–Se 10.2 per nm² at 2.36–2.84 Å, Pt–Cu 6.5 per nm² at 2.41–2.84 Å", "structure": {"cell_A": [[-7.628, 5.899, 0.0], [-3.029, -11.799, 0.0], [0.0, 0.0, 43.2]], "symbols": "Se Cu B Se Se Cu B Se Se Cu B Se Se Cu B Se Se Cu B Se Se Cu B Se Se Cu B Se Se Cu B Se Se Cu B Se Se Cu B Se Se Cu B Se Se Cu B Se Se Cu B Se Se Cu B Se Se Cu B Se Se Cu B Se Se Cu B Se Se Cu B Se Se Cu B Se Se Cu B Se Se Cu B Se Se Cu B Se Se Cu B Se Se Cu B Se Se Cu B Se Se Cu B Se Se Cu B Se Se Cu B Se Se Cu B Se Se Cu B Se O Co O Pt O Co O Pt O Co O Pt O Co O Pt O Co O Pt O Co O Pt O Co O Pt O Co O Pt O Co O Pt O Co O Pt O Co O Pt O Co O Pt O Co O Pt O Co O Pt O Co O Pt O Co O Pt O Co O Pt O Co O Pt O Co O Pt O Co O Pt O Co O Pt O Co O Pt O Co O Pt O Co O Pt O Co O Pt O Co O Pt O Co O Pt O Co O Pt O Co O Pt O Co O Pt O Co O Pt O Co O Pt", "substrate_atoms": 120, "positions_from_the_learned_potential_A": [[-6.96, 0.95, 6.97], [-8.76, -0.19, 7.9], [-6.63, 2.56, 7.97], [-3.24, -2.5, 7.62], [-7.85, 3.62, 9.16], [-6.22, 0.22, 9.13], [-2.2, -2.96, 9.34], [-2.38, -5.03, 9.55], [-3.1, -2.08, 11.04], [-6.83, 2.96, 11.22], [-1.52, -5.9, 11.22], [-7.16, 0.61, 11.36], [-2.57, -5.3, 12.9], [-2.28, -2.95, 13.07], [-6.1, 0.0, 13.07], [-7.71, 3.82, 13.24], [-6.94, 0.87, 14.76], [-1.51, -5.9, 14.94], [-6.86, 2.95, 14.94], [-3.34, -2.35, 15.11], [-7.92, 3.55, 16.63], [-6.1, 0.0, 16.8], [-2.28, -2.95, 16.8], [-2.36, -5.03, 16.97], [-3.13, -2.08, 18.49], [-6.86, 2.95, 18.66], [-1.51, -5.9, 18.66], [-7.15, 0.6, 18.84], [-2.57, -5.31, 20.33], [-2.23, -2.98, 20.47], [-6.11, -0.03, 20.52], [-7.69, 3.83, 20.68], [-7.0, 0.87, 22.19], [-9.14, -0.15, 22.31], [-6.86, 2.94, 22.36], [-3.18, -2.26, 22.5], [-7.86, 3.6, 24.05], [-4.81, -6.18, 24.24], [-2.26, -2.82, 24.27], [-2.47, -4.87, 24.29], [-3.9, -10.85, 6.97], [-2.67, -0.19, 7.9], [-3.56, -9.24, 7.97], [-4.77, 3.39, 7.62], [-4.79, -8.18, 9.16], [-3.16, -11.58, 9.13], [-6.76, -8.86, 9.34], [-3.91, 0.87, 9.55], [-7.66, -7.98, 11.04], [-3.76, -8.84, 11.22], [-3.05, -0.0, 11.22], [-1.06, 0.61, 11.36], [-4.11, 0.6, 12.9], [-3.81, 2.95, 13.07], [-3.03, -11.8, 13.07], [-4.64, -7.98, 13.24], [-3.88, -10.93, 14.76], [-3.05, 0.0, 14.94], [-3.8, -8.85, 14.94], [-4.87, 3.55, 15.11], [-4.85, -8.25, 16.63], [-0.0, 0.0, 16.8], [-3.81, 2.95, 16.8], [-3.9, 0.87, 16.97], [-7.69, -7.98, 18.49], [-3.8, -8.85, 18.66], [-3.05, 0.0, 18.66], [-1.06, 0.6, 18.84], [-4.15, 0.64, 20.32], [-6.88, -8.82, 20.56], [-7.62, 5.89, 20.51], [-4.67, -7.99, 20.71], [-3.89, -10.93, 22.2], [-3.06, 0.04, 22.29], [-3.84, -8.87, 22.4], [-4.93, 3.51, 22.6], [-5.13, -8.58, 24.1], [-7.31, -0.42, 24.2], [-4.17, 2.6, 24.29], [-4.39, 0.56, 24.25], [-5.43, -4.95, 6.97], [-7.23, -6.09, 7.9], [-5.09, -3.34, 7.97], [-9.34, -2.5, 7.62], [-6.32, -2.28, 9.16], [-4.69, -5.68, 9.13], [-8.3, -2.96, 9.34], [-8.48, -5.03, 9.55], [-9.19, -2.08, 11.04], [-5.29, -2.94, 11.22], [-7.62, -5.9, 11.22], [-5.62, -5.29, 11.36], [-8.67, -5.3, 12.9], [-8.38, -2.95, 13.07], [-4.56, -5.9, 13.07], [-6.18, -2.08, 13.24], [-5.41, -5.03, 14.76], [-7.61, -5.9, 14.94], [-5.33, -2.95, 14.94], [-9.44, -2.35, 15.11], [-6.39, -2.35, 16.63], [-4.56, -5.9, 16.8], [-8.38, -2.95, 16.8], [-8.46, -5.03, 16.97], [-9.22, -2.08, 18.49], [-5.33, -2.95, 18.66], [-7.61, -5.9, 18.66], [-5.62, -5.3, 18.84], [-8.68, -5.26, 20.36], [-8.38, -2.89, 20.67], [-4.55, -5.93, 20.51], [-6.15, -2.09, 20.75], [-5.3, -5.02, 22.2], [-7.47, -6.0, 22.24], [-5.09, -2.87, 22.41], [-9.57, -2.38, 22.83], [-6.13, -2.52, 24.08], [-10.56, -5.75, 24.17], [-9.44, -2.34, 24.93], [-8.15, -5.28, 24.46], [-7.64, -0.22, 36.23], [-8.91, 0.77, 35.35], [-2.56, -4.15, 34.34], [-2.56, -4.15, 32.37], [-2.56, -4.14, 30.37], [-7.64, -0.22, 29.39], [-8.88, 0.77, 28.43], [-1.31, -5.08, 26.36], [-1.06, -3.54, 36.23], [-2.34, -2.55, 35.35], [-3.61, -1.57, 34.34], [-3.61, -1.57, 32.37], [-3.63, -1.57, 30.37], [-1.07, -3.53, 29.39], [-2.35, -2.53, 28.44], [-2.44, -2.47, 26.27], [-3.83, -3.17, 36.23], [-5.1, -2.18, 35.35], [-6.37, -1.2, 34.34], [-6.37, -1.2, 32.37], [-6.36, -1.2, 30.36], [-3.83, -3.16, 29.39], [-5.1, -2.18, 28.39], [-5.23, -2.27, 26.3], [-4.88, -0.59, 36.23], [-6.15, 0.4, 35.35], [-7.42, 1.38, 34.34], [-7.43, 1.38, 32.37], [-7.43, 1.38, 30.37], [-4.88, -0.58, 29.38], [-6.17, 0.41, 28.4], [-6.05, 0.48, 26.3], [-5.93, 1.99, 36.23], [-7.2, 2.98, 35.35], [-0.85, -1.94, 34.34], [-0.85, -1.94, 32.37], [-0.85, -1.95, 30.38], [-5.94, 1.99, 29.39], [-7.2, 2.98, 28.41], [-7.26, 3.07, 26.34], [-6.98, 4.58, 36.23], [-0.62, -0.34, 35.35], [-1.9, 0.65, 34.34], [-1.9, 0.64, 32.37], [-1.9, 0.65, 30.39], [-7.0, 4.56, 29.42], [-0.65, -0.35, 28.49], [-0.72, -0.28, 26.42], [-3.43, -10.54, 36.23], [-4.71, -9.56, 35.35], [-5.98, -8.57, 34.34], [-5.98, -8.58, 32.37], [-5.98, -8.58, 30.38], [-3.43, -10.54, 29.41], [-4.7, -9.57, 28.42], [-4.72, -9.46, 26.34], [-2.11, -0.96, 36.23], [-3.39, 0.03, 35.35], [-4.66, 1.01, 34.34], [-4.66, 1.01, 32.37], [-4.66, 1.01, 30.36], [-2.13, -0.96, 29.43], [-3.36, 0.03, 28.44], [-3.42, 0.11, 26.37], [-3.17, 1.63, 36.23], [-4.44, 2.61, 35.35], [-5.71, 3.59, 34.34], [-5.72, 3.59, 32.37], [-5.72, 3.58, 30.38], [-3.17, 1.63, 29.4], [-4.45, 2.62, 28.45], [-4.45, 2.75, 26.29], [-7.25, -7.59, 36.23], [-8.52, -6.61, 35.35], [-9.79, -5.62, 34.34], [-9.8, -5.63, 32.37], [-9.79, -5.63, 30.38], [-7.26, -7.6, 29.43], [-8.55, -6.65, 28.46], [-8.53, -6.57, 26.41], [-8.3, -5.01, 36.23], [-9.57, -4.03, 35.35], [-3.22, -8.94, 34.34], [-3.22, -8.95, 32.37], [-3.21, -8.94, 30.38], [-8.31, -5.01, 29.4], [-9.59, -4.03, 28.42], [-9.61, -4.03, 26.14], [-9.35, -2.43, 36.23], [-3.0, -7.35, 35.35], [-4.27, -6.36, 34.34], [-4.27, -6.36, 32.37], [-4.26, -6.36, 30.38], [-9.36, -2.43, 29.39], [-3.02, -7.33, 28.48], [-2.98, -7.37, 26.29], [-4.48, -7.96, 36.23], [-5.76, -6.98, 35.35], [-7.03, -5.99, 34.34], [-7.03, -6.0, 32.37], [-7.03, -5.99, 30.38], [-4.49, -7.96, 29.42], [-5.78, -6.98, 28.48], [-5.69, -6.95, 26.43], [-5.54, -5.38, 36.23], [-6.81, -4.4, 35.35], [-8.08, -3.41, 34.34], [-8.09, -3.42, 32.37], [-8.07, -3.41, 30.36], [-5.54, -5.37, 29.41], [-6.79, -4.38, 28.44], [-6.87, -4.49, 26.38], [-6.59, -2.8, 36.23], [-7.86, -1.81, 35.35], [-9.13, -0.83, 34.34], [-9.14, -0.83, 32.37], [-9.13, -0.82, 30.37], [-6.59, -2.79, 29.39], [-7.86, -1.81, 28.43], [-7.95, -1.75, 26.25], [-2.77, -5.75, 36.23], [-4.05, -4.76, 35.35], [-5.32, -3.78, 34.34], [-5.32, -3.78, 32.37], [-5.32, -3.78, 30.37], [-2.78, -5.74, 29.4], [-4.07, -4.75, 28.42], [-3.97, -4.77, 26.32]], "relaxed_positions_A": [[-6.96, 0.95, 6.97], [-8.76, -0.19, 7.9], [-6.63, 2.56, 7.97], [-3.24, -2.5, 7.62], [-7.85, 3.62, 9.16], [-6.22, 0.22, 9.13], [-2.2, -2.96, 9.34], [-2.38, -5.03, 9.55], [-3.1, -2.08, 11.04], [-6.83, 2.96, 11.22], [-1.52, -5.9, 11.22], [-7.16, 0.61, 11.36], [-2.57, -5.3, 12.9], [-2.28, -2.95, 13.07], [-6.1, 0.0, 13.07], [-7.71, 3.82, 13.24], [-6.94, 0.87, 14.76], [-1.51, -5.9, 14.94], [-6.86, 2.95, 14.94], [-3.34, -2.35, 15.11], [-7.92, 3.55, 16.63], [-6.1, 0.0, 16.8], [-2.28, -2.95, 16.8], [-2.36, -5.03, 16.97], [-3.13, -2.08, 18.49], [-6.86, 2.95, 18.66], [-1.51, -5.9, 18.66], [-7.15, 0.6, 18.84], [-2.57, -5.32, 20.33], [-2.22, -2.99, 20.47], [-6.11, -0.02, 20.53], [-7.69, 3.83, 20.69], [-6.97, 0.88, 22.21], [-9.14, -0.13, 22.31], [-6.84, 2.96, 22.37], [-3.16, -2.28, 22.5], [-7.87, 3.6, 24.07], [-4.83, -6.16, 24.25], [-2.26, -2.86, 24.29], [-2.41, -4.91, 24.29], [-3.9, -10.85, 6.97], [-2.67, -0.19, 7.9], [-3.56, -9.24, 7.97], [-4.77, 3.39, 7.62], [-4.79, -8.18, 9.16], [-3.16, -11.58, 9.13], [-6.76, -8.86, 9.34], [-3.91, 0.87, 9.55], [-7.66, -7.98, 11.04], [-3.76, -8.84, 11.22], [-3.05, -0.0, 11.22], [-1.06, 0.61, 11.36], [-4.11, 0.6, 12.9], [-3.81, 2.95, 13.07], [-3.03, -11.8, 13.07], [-4.64, -7.98, 13.24], [-3.88, -10.93, 14.76], [-3.05, 0.0, 14.94], [-3.8, -8.85, 14.94], [-4.87, 3.55, 15.11], [-4.85, -8.25, 16.63], [0.0, 0.0, 16.8], [-3.81, 2.95, 16.8], [-3.9, 0.87, 16.97], [-7.69, -7.98, 18.49], [-3.8, -8.85, 18.66], [-3.05, 0.0, 18.66], [-1.06, 0.6, 18.84], [-4.14, 0.64, 20.32], [-6.88, -8.82, 20.56], [-7.63, 5.89, 20.52], [-4.67, -8.0, 20.71], [-3.9, -10.93, 22.21], [-3.07, 0.02, 22.3], [-3.82, -8.85, 22.4], [-4.91, 3.52, 22.61], [-5.12, -8.58, 24.15], [-7.4, -0.34, 24.26], [-4.15, 2.59, 24.32], [-4.37, 0.56, 24.26], [-5.43, -4.95, 6.97], [-7.23, -6.09, 7.9], [-5.09, -3.34, 7.97], [-9.34, -2.5, 7.62], [-6.32, -2.28, 9.16], [-4.69, -5.68, 9.13], [-8.3, -2.96, 9.34], [-8.48, -5.03, 9.55], [-9.19, -2.08, 11.04], [-5.29, -2.94, 11.22], [-7.62, -5.9, 11.22], [-5.62, -5.29, 11.36], [-8.67, -5.3, 12.9], [-8.38, -2.95, 13.07], [-4.56, -5.9, 13.07], [-6.18, -2.08, 13.24], [-5.41, -5.03, 14.76], [-7.61, -5.9, 14.94], [-5.33, -2.95, 14.94], [-9.44, -2.35, 15.11], [-6.39, -2.35, 16.63], [-4.56, -5.9, 16.8], [-8.38, -2.95, 16.8], [-8.46, -5.03, 16.97], [-9.22, -2.08, 18.49], [-5.33, -2.95, 18.66], [-7.61, -5.9, 18.66], [-5.62, -5.3, 18.84], [-8.67, -5.25, 20.36], [-8.38, -2.88, 20.65], [-4.56, -5.94, 20.51], [-6.14, -2.09, 20.74], [-5.29, -5.02, 22.2], [-7.5, -5.96, 22.29], [-5.09, -2.82, 22.42], [-9.54, -2.39, 22.8], [-6.17, -2.44, 24.03], [-10.55, -5.73, 24.2], [-9.41, -2.32, 24.9], [-8.12, -5.28, 24.46], [-7.63, -0.21, 36.25], [-8.91, 0.77, 35.37], [-2.55, -4.14, 34.36], [-2.55, -4.15, 32.39], [-2.55, -4.14, 30.38], [-7.63, -0.22, 29.4], [-8.88, 0.77, 28.43], [-1.3, -5.09, 26.37], [-1.06, -3.53, 36.25], [-2.33, -2.55, 35.37], [-3.6, -1.56, 34.36], [-3.6, -1.57, 32.39], [-3.62, -1.57, 30.38], [-1.07, -3.53, 29.4], [-2.35, -2.53, 28.44], [-2.47, -2.49, 26.27], [-3.82, -3.16, 36.25], [-5.09, -2.18, 35.37], [-6.36, -1.19, 34.36], [-6.37, -1.2, 32.39], [-6.36, -1.19, 30.38], [-3.83, -3.16, 29.39], [-5.1, -2.18, 28.38], [-5.28, -2.26, 26.28], [-4.87, -0.58, 36.25], [-6.14, 0.4, 35.37], [-7.42, 1.39, 34.36], [-7.42, 1.38, 32.39], [-7.42, 1.39, 30.38], [-4.88, -0.59, 29.38], [-6.16, 0.41, 28.4], [-6.01, 0.48, 26.29], [-5.92, 2.0, 36.25], [-7.19, 2.98, 35.37], [-0.84, -1.93, 34.36], [-0.84, -1.94, 32.39], [-0.85, -1.95, 30.39], [-5.93, 1.99, 29.4], [-7.2, 2.97, 28.4], [-7.28, 3.06, 26.35], [-6.97, 4.58, 36.25], [-0.62, -0.34, 35.37], [-1.89, 0.65, 34.36], [-1.89, 0.64, 32.39], [-1.9, 0.65, 30.39], [-6.99, 4.56, 29.42], [-0.64, -0.35, 28.49], [-0.71, -0.31, 26.42], [-3.43, -10.54, 36.25], [-4.7, -9.55, 35.37], [-5.97, -8.57, 34.36], [-5.97, -8.57, 32.39], [-5.98, -8.58, 30.39], [-3.43, -10.54, 29.41], [-4.7, -9.57, 28.42], [-4.72, -9.47, 26.36], [-2.11, -0.95, 36.25], [-3.38, 0.03, 35.37], [-4.65, 1.02, 34.36], [-4.66, 1.01, 32.39], [-4.66, 1.0, 30.38], [-2.12, -0.96, 29.43], [-3.36, 0.02, 28.44], [-3.41, 0.12, 26.38], [-3.16, 1.63, 36.25], [-4.43, 2.61, 35.37], [-5.7, 3.6, 34.36], [-5.71, 3.59, 32.39], [-5.72, 3.58, 30.4], [-3.17, 1.63, 29.41], [-4.45, 2.62, 28.45], [-4.43, 2.78, 26.3], [-7.24, -7.59, 36.25], [-8.51, -6.6, 35.37], [-9.79, -5.62, 34.36], [-9.79, -5.62, 32.39], [-9.79, -5.63, 30.39], [-7.26, -7.6, 29.43], [-8.54, -6.64, 28.46], [-8.54, -6.56, 26.41], [-8.29, -5.01, 36.25], [-9.56, -4.02, 35.37], [-3.21, -8.94, 34.36], [-3.21, -8.94, 32.39], [-3.21, -8.94, 30.39], [-8.3, -5.01, 29.4], [-9.59, -4.02, 28.42], [-9.61, -4.05, 26.17], [-9.34, -2.43, 36.25], [-2.99, -7.34, 35.37], [-4.26, -6.36, 34.36], [-4.26, -6.36, 32.39], [-4.26, -6.36, 30.39], [-9.35, -2.42, 29.41], [-3.02, -7.33, 28.48], [-2.97, -7.38, 26.28], [-4.48, -7.96, 36.25], [-5.75, -6.97, 35.37], [-7.02, -5.99, 34.36], [-7.03, -5.99, 32.39], [-7.03, -5.99, 30.39], [-4.48, -7.96, 29.42], [-5.77, -6.98, 28.47], [-5.7, -6.96, 26.42], [-5.53, -5.38, 36.25], [-6.8, -4.39, 35.37], [-8.07, -3.41, 34.36], [-8.08, -3.41, 32.39], [-8.07, -3.42, 30.38], [-5.54, -5.37, 29.41], [-6.79, -4.38, 28.44], [-6.86, -4.49, 26.38], [-6.58, -2.79, 36.25], [-7.85, -1.81, 35.37], [-9.13, -0.83, 34.36], [-9.13, -0.83, 32.39], [-9.13, -0.83, 30.39], [-6.58, -2.79, 29.4], [-7.84, -1.81, 28.45], [-8.0, -1.81, 26.27], [-2.77, -5.74, 36.25], [-4.04, -4.76, 35.37], [-5.31, -3.78, 34.36], [-5.32, -3.78, 32.39], [-5.31, -3.78, 30.38], [-2.77, -5.74, 29.41], [-4.06, -4.76, 28.42], [-3.98, -4.79, 26.31]], "largest_force_eV_per_A": 0.037}, "notes_on_the_results": {"warnings": ["The joined cell has rearranged, moving an atom of B in CuBSe₂ by 1.4 Å, and another search could end elsewhere.", "The crystals have begun to react or mix, and the values include that. These atoms have lost at least half of their shortest bonds to their own crystal, and are bonded to the other: 1 B of CuBSe₂ (from Se to Pt)."]}, "run_times": ["structure search with the learned potential PET-MAD and D3 (248 atoms): 398 s on 16 vCPUs (Intel Xeon).", "r²SCAN+rVV10 potentials and edges of a bulk crystal in our DFT code (8 atoms): 9 s on 16 vCPUs (AMD EPYC).", "HSE06 band edges of a bulk crystal in our DFT code (8 atoms): 15 s on 16 vCPUs (AMD EPYC).", "r²SCAN+rVV10 relaxation of a slab in our DFT code, 3 runs (120 to 248 atoms): 56 to 964 s each on 16 vCPUs (AMD EPYC).", "r²SCAN+rVV10 single point of a slab in our DFT code (248 atoms): 1,096 s on 60 vCPUs (Intel Xeon).", "r²SCAN+rVV10 single point of a slab in our DFT code, 2 runs (120 to 128 atoms): 81 to 198 s each on 16 vCPUs (AMD EPYC, Intel Xeon)."]}